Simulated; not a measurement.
{"material": "Fd-3m ZnAl₂O₄(110) on F-43m AgI(110)", "family": "junctions of semiconductors and insulators", "design": {"substrate": "AgI", "film": "ZnAl2O4", "fit": 1}, "method": "One abrupt interface between two stoichiometric slabs in vacuum, at 0 K, with the film strained to the substrate. Indices are on the axes of each space group's standard setting. Each crystal was relaxed beforehand in r²SCAN+rVV10 in VASP. The learned potential PET-MAD ranked its faces and endings, and with D3 chose the arrangement, and but for magnetic metals and some other magnets set the film's thinning and inner displacements and each slab's far face, which DFT holds as they are. r²SCAN+rVV10 in our DFT code (PAW, 480 eV, dipole correction) relaxed up to 6 Å on each side of the interface, and the same atoms of each slab alone, for up to three pairs of endings. The values are those of the pair with the highest work of separation less the cost of its two cuts, which is the potential's less what the bare slabs gain in DFT. Band edges are those of the unstrained bulk crystals in HSE06, plus any spin–orbit shift from r²SCAN in VASP, lined up by the atoms' potentials in each slab's middle, and followed to the interface along any field there.", "check_against_measurements": {"summary": "The valence offsets were compared with published measurements on 103 pairs, whatever face was measured, and the conduction offsets on 40, many of them derived from measured gaps. They were 0.91 and 0.93 eV off (root mean square). Half of the valence offsets were within 0.38 eV, but 19 missed by over 1 eV, and the worst by 3.9 eV. Sorted afterwards, those with a face that is said to be made neutral by a partly filled plane, or with a warning of a field, did no better than predicting no change, and those with a gap of over 6 eV were about 1.2 eV off. The work and the dipole are unchecked. About a fifth of the library was added after this comparison: most of its magnets, ordered alloys and semimetals, every crystal of over 24 atoms, and those with Pr, Nd or a noble gas.", "properties": {"valence offset": {"bar": "missed, with a mean error in a change of 0.92 eV, against a bar of 0.35 and 1.76 for predicting no change", "least_change_taken_as_resolved": "0.95 eV"}, "conduction offset": {"bar": "missed, with a mean error in a change of 0.70 eV, against a bar of 0.35 and 1.42 for predicting no change", "least_change_taken_as_resolved": "0.95 eV"}}}, "known_limit": "Our DFT code often warns that a k-mesh, which is shifted off Γ, lacks the crystal's symmetry. For 107 bulk crystals with that warning, the HSE06 gaps were within 0.1 eV of VASP's. Its effect on the slabs is untested.", "warnings": ["Nothing tests how far the two crystals would react in time, or whether this interface could be grown. Other faces, endings or oxygen contents can give very different values."], "caution": "Some of these results are doubtful; see the notes after them.", "substrate": {"formula": "AgI", "space_group": "F-43m", "lattice_lengths_A": [6.512, 6.512, 6.512], "face": "(110)", "cells_in_the_ending": 1, "outer_planes_before_relaxing": "AgI, AgI at 2.3 Å", "on_the_relaxed_bare_face": "each element's outermost atom lies at a depth of 0.0 Å for I and 1.3 Å for Ag", "hse06_gap_eV": 2.28, "r2scan_rvv10_gap_without_spin_orbit_coupling_eV": 1.75, "spin_orbit_coupling_included": true, "bare_ionisation_energy_eV": 6.18, "bare_electron_affinity_eV": 3.9}, "film": {"formula": "ZnAl2O4", "space_group": "Fd-3m", "lattice_lengths_A": [8.061, 8.061, 8.061], "face": "(110)", "cells_in_the_ending": 1, "outer_planes_before_relaxing": "AlO, O at 0.3 Å, Zn₂Al₂O₄ at 1.6 Å, Al₂O₂ at 2.9 Å (the cut goes through a plane of Al₂O₂, and leaves it partly filled, with AlO)", "on_the_relaxed_bare_face": "each element's outermost atom lies at a depth of 0.0 Å for O, 0.5 Å for Al and 1.3 Å for Zn", "note": "The lattice lengths are the unstrained crystal's, and the bare levels the strained film's.", "hse06_gap_eV": 6.04, "r2scan_rvv10_gap_without_spin_orbit_coupling_eV": 4.76, "spin_orbit_coupling_included": true, "bare_ionisation_energy_eV": 8.55, "bare_electron_affinity_eV": 2.51}, "fit": "2 cells of ZnAl₂O₄(110) on 3 of AgI(110), with [001] along [1-1-2], in 90.0 Å² and 244 atoms; the film is strained by −1.1% and −1.1% in the plane and +0.7% along its normal", "values": {"valence_offset_eV": -1.83, "conduction_offset_eV": 1.93, "work_of_separation_J_per_m2": 0.51, "shortest_distance_across_A": 2.17, "interface_dipole_eV": 0.54, "alignment": "straddling (type I), with the lower conduction edge in AgI and the higher valence edge in AgI"}, "standard_errors": {}, "definitions": {"valence_offset_eV": "The film's valence edge less the substrate's.", "conduction_offset_eV": "The film's conduction edge less the substrate's.", "work_of_separation_J_per_m2": "The energy to part the interface into two relaxed slabs, with the film still strained.", "shortest_distance_across_A": "The shortest distance between an atom of the substrate and one of the film.", "interface_dipole_eV": "How far joining raises the film's levels against the substrate's, from where a common vacuum level puts them."}, "search": ["the learned potential PET-MAD, with D3's dispersion, relaxed 32 placings, and has a work of separation of 0.51 J/m² for this one", "AgI ends, before relaxing and in one cell of its face, in AgI, AgI at 2.3 Å", "ZnAl₂O₄ ends, before relaxing and in one cell of its face, in AlO, O at 0.3 Å, Zn₂Al₂O₄ at 1.6 Å, Al₂O₂ at 2.9 Å (the cut goes through a plane of Al₂O₂, and leaves it partly filled, with AlO)"], "other_endings": [], "bonding": "shortest distance across 2.17 Å (O–Ag, the film's atom first); contacts within 1.17 times their covalent radii and 0.7 Å of both atoms' shortest: O–Ag 2.2 per nm² at 2.17–2.22 Å, Al–I 1.1 per nm² at 2.67 Å, Zn–I 1.1 per nm² at 2.78 Å", "structure": {"cell_A": [[4.605, 6.512, 0.0], [-9.21, 6.512, 0.0], [0.0, 0.0, 51.2]], "symbols": "Ag I Ag I Ag I Ag I Ag I Ag I Ag I Ag I Ag I Ag I Ag I Ag I Ag I Ag I Ag I Ag I Ag I Ag I Ag I Ag I Ag I Ag I Ag I Ag I O Al O Zn Zn Al Al O O O O O O Al Al O O Zn Zn Al Al O O O O O O Al Al O O Zn Zn Al Al O O O O O O Al Al O O Zn Zn Al Al O O O O O O Al Al O O Zn Zn Al Al O O O O O O Al Al O O Zn Zn Al Al O O O O O O Al Al O O Zn Zn Al Al O O O O O Al O O Al O Zn Zn Al Al O O O O O O Al Al O O Zn Zn Al Al O O O O O O Al Al O O Zn Zn Al Al O O O O O O Al Al O O Zn Zn Al Al O O O O O O Al Al O O Zn Zn Al Al O O O O O O Al Al O O Zn Zn Al Al O O O O O O Al Al O O Zn Zn Al Al O O O O O Al O", "substrate_atoms": 48, "positions_from_the_learned_potential_A": [[-2.74, 9.07, 7.86], [-5.0, 8.23, 6.53], [-4.33, 6.71, 8.76], [-6.73, 5.03, 9.04], [-2.3, 9.77, 11.24], [-4.6, 8.14, 11.24], [-4.6, 6.51, 13.54], [-2.3, 11.4, 13.54], [-2.3, 9.77, 15.84], [-4.6, 8.14, 15.84], [-4.6, 6.51, 18.14], [-2.3, 11.4, 18.14], [-2.09, 9.41, 20.29], [-4.61, 8.16, 20.4], [-3.03, 7.98, 22.76], [-6.83, 5.21, 21.9], [-7.34, 9.07, 7.86], [-0.4, 1.72, 6.53], [-8.94, 6.71, 8.76], [2.48, 5.03, 9.04], [2.3, 3.26, 11.24], [0.0, 1.63, 11.24], [0.0, 0.0, 13.54], [2.3, 4.88, 13.54], [2.3, 3.26, 15.84], [0.0, 1.63, 15.84], [0.0, 0.0, 18.14], [2.3, 4.88, 18.14], [2.54, 3.61, 20.65], [0.07, 1.92, 20.38], [4.19, 5.96, 21.51], [-5.95, 10.71, 23.37], [-2.74, 2.56, 7.86], [-0.4, 8.23, 6.53], [0.27, 6.71, 8.76], [-2.12, 5.03, 9.04], [-2.3, 3.26, 11.24], [-0.0, 8.14, 11.24], [0.0, 6.51, 13.54], [-2.3, 4.88, 13.54], [-2.3, 3.26, 15.84], [-0.0, 8.14, 15.84], [0.0, 6.51, 18.14], [-2.3, 4.88, 18.14], [-2.38, 3.35, 20.55], [0.18, 7.87, 20.61], [-0.65, 6.3, 23.06], [-3.0, 5.06, 22.67], [-3.09, 9.87, 44.67], [-2.18, 11.17, 44.11], [-5.74, 6.14, 44.16], [-3.87, 8.77, 43.34], [-0.42, 8.78, 42.77], [-4.52, 5.64, 42.81], [-6.61, 7.12, 42.81], [-7.76, 5.56, 42.88], [-5.76, 8.66, 42.87], [-5.61, 4.04, 42.88], [-3.35, 6.96, 42.87], [-5.72, 6.16, 41.53], [-3.29, 4.72, 41.8], [-2.16, 6.31, 41.65], [-2.2, 11.14, 41.4], [-3.26, 9.64, 41.36], [-1.09, 7.82, 41.34], [-3.88, 3.89, 40.08], [-5.03, 7.14, 40.0], [-4.49, 10.32, 40.08], [-2.21, 8.7, 40.08], [-3.13, 7.07, 40.07], [-1.2, 10.34, 40.04], [-5.73, 8.9, 40.07], [-3.29, 11.81, 40.04], [-1.1, 7.81, 38.8], [-3.27, 9.62, 38.8], [-2.19, 11.16, 38.63], [-2.19, 6.27, 38.63], [-3.27, 4.74, 38.46], [-5.71, 6.18, 38.46], [-3.9, 8.74, 37.2], [-0.47, 8.69, 37.2], [-4.49, 5.46, 37.2], [-6.79, 7.09, 37.2], [-3.15, 11.97, 37.2], [-5.83, 8.72, 37.2], [-1.1, 10.51, 37.2], [-3.27, 6.92, 37.2], [-5.71, 6.18, 35.93], [-3.27, 4.74, 35.93], [-2.19, 6.27, 35.76], [-2.19, 11.16, 35.76], [-3.27, 9.62, 35.59], [-1.1, 7.81, 35.59], [-3.9, 3.86, 34.33], [-5.08, 7.07, 34.33], [-4.49, 10.35, 34.33], [-2.19, 8.72, 34.33], [-3.15, 7.09, 34.33], [-1.22, 10.34, 34.33], [-5.7, 8.89, 34.33], [-3.27, 11.8, 34.33], [-1.1, 7.81, 33.06], [-3.27, 9.62, 33.06], [-2.19, 11.16, 32.89], [-2.19, 6.27, 32.89], [-3.27, 4.74, 32.72], [-5.71, 6.18, 32.72], [-3.9, 8.74, 31.45], [-0.47, 8.69, 31.45], [-4.49, 5.46, 31.45], [-6.79, 7.09, 31.45], [-3.15, 11.97, 31.46], [-5.83, 8.72, 31.45], [-1.1, 10.51, 31.45], [-3.27, 6.92, 31.45], [-5.71, 6.18, 30.19], [-3.27, 4.74, 30.19], [-2.19, 6.27, 30.02], [-2.19, 11.16, 30.02], [-3.27, 9.62, 29.85], [-1.1, 7.81, 29.85], [-3.89, 3.86, 28.58], [-5.01, 7.16, 28.69], [-4.49, 10.34, 28.57], [-2.19, 8.71, 28.58], [-3.12, 7.08, 28.6], [-1.21, 10.34, 28.63], [-5.73, 8.91, 28.58], [-3.29, 11.81, 28.59], [-1.07, 7.84, 27.28], [-3.25, 9.64, 27.31], [-2.17, 11.15, 27.24], [-2.11, 6.3, 27.06], [-3.23, 4.74, 26.95], [-5.75, 6.2, 27.18], [-3.84, 8.73, 25.61], [-0.67, 8.73, 25.62], [-4.49, 5.65, 25.95], [-6.59, 7.09, 25.83], [-3.13, 11.93, 25.64], [-5.75, 8.66, 25.81], [-5.52, 4.11, 25.9], [-3.29, 6.93, 25.84], [-5.62, 6.18, 24.59], [-1.98, 11.11, 24.48], [-2.33, 9.31, 24.37], [1.52, 6.62, 44.67], [2.43, 7.91, 44.11], [-1.13, 2.88, 44.16], [0.73, 5.51, 43.34], [-5.02, 12.03, 42.77], [0.08, 2.39, 42.81], [-2.0, 3.86, 42.81], [-3.15, 2.3, 42.88], [-1.15, 5.4, 42.87], [-1.0, 0.78, 42.88], [1.25, 3.7, 42.87], [-1.12, 2.9, 41.53], [-7.89, 7.97, 41.8], [-6.76, 9.57, 41.65], [2.41, 7.89, 41.4], [1.34, 6.38, 41.36], [-5.7, 11.07, 41.34], [-8.48, 7.14, 40.08], [-0.42, 3.89, 40.0], [0.11, 7.06, 40.08], [2.39, 5.45, 40.08], [1.47, 3.81, 40.07], [3.4, 7.08, 40.04], [-1.12, 5.65, 40.07], [1.32, 8.56, 40.04], [-5.71, 11.07, 38.8], [1.33, 6.37, 38.8], [2.42, 7.9, 38.63], [-6.79, 9.53, 38.63], [-7.88, 7.99, 38.46], [-1.1, 2.93, 38.46], [0.7, 5.48, 37.2], [-5.08, 11.95, 37.2], [0.12, 2.21, 37.2], [-2.19, 3.83, 37.2], [1.46, 8.71, 37.2], [-1.22, 5.46, 37.2], [3.51, 7.26, 37.2], [1.33, 3.66, 37.2], [-1.1, 2.93, 35.93], [-7.88, 7.99, 35.93], [-6.79, 9.53, 35.76], [2.42, 7.9, 35.76], [1.33, 6.37, 35.59], [-5.71, 11.07, 35.59], [-8.51, 7.11, 34.33], [-0.47, 3.81, 34.33], [0.12, 7.09, 34.33], [2.42, 5.46, 34.33], [1.46, 3.83, 34.33], [3.38, 7.09, 34.33], [-1.1, 5.63, 34.33], [1.33, 8.55, 34.33], [-5.71, 11.07, 33.06], [1.33, 6.37, 33.06], [2.42, 7.9, 32.89], [-6.79, 9.53, 32.89], [-7.88, 7.99, 32.72], [-1.1, 2.93, 32.72], [0.7, 5.48, 31.45], [-5.08, 11.95, 31.45], [0.12, 2.21, 31.45], [-2.19, 3.83, 31.45], [1.46, 8.71, 31.46], [-1.22, 5.46, 31.45], [3.51, 7.26, 31.45], [1.33, 3.66, 31.45], [-1.1, 2.93, 30.19], [-7.88, 7.99, 30.19], [-6.79, 9.53, 30.02], [2.42, 7.9, 30.02], [1.33, 6.37, 29.85], [-5.71, 11.07, 29.85], [-8.49, 7.13, 28.56], [-0.43, 3.87, 28.64], [0.11, 7.08, 28.58], [2.41, 5.45, 28.57], [1.47, 3.81, 28.57], [3.39, 7.09, 28.6], [-1.1, 5.65, 28.59], [1.32, 8.55, 28.62], [-5.69, 11.09, 27.28], [1.33, 6.37, 27.3], [2.38, 7.89, 27.24], [-6.77, 9.57, 27.03], [-7.92, 7.9, 26.79], [-1.14, 2.88, 27.1], [0.76, 5.5, 25.54], [-5.05, 11.94, 25.68], [0.04, 2.34, 25.83], [-2.06, 3.85, 25.84], [-3.25, 2.33, 25.78], [-1.15, 5.38, 25.78], [3.49, 7.24, 25.74], [1.23, 3.66, 25.81], [-1.16, 2.84, 24.49], [2.31, 7.95, 24.56], [1.22, 6.74, 24.05]], "relaxed_positions_A": [[-2.74, 9.07, 7.86], [-5.0, 8.23, 6.53], [-4.33, 6.71, 8.76], [-6.73, 5.03, 9.04], [-2.3, 9.77, 11.24], [-4.6, 8.14, 11.24], [-4.6, 6.51, 13.54], [-2.3, 11.4, 13.54], [-2.3, 9.77, 15.84], [-4.6, 8.14, 15.84], [-4.6, 6.51, 18.14], [-2.3, 11.4, 18.14], [-2.1, 9.41, 20.31], [-4.62, 8.17, 20.39], [-3.02, 7.97, 22.75], [-6.84, 5.22, 21.9], [-7.34, 9.07, 7.86], [-0.4, 1.72, 6.53], [-8.94, 6.71, 8.76], [2.48, 5.03, 9.04], [2.3, 3.26, 11.24], [0.0, 1.63, 11.24], [0.0, 0.0, 13.54], [2.3, 4.88, 13.54], [2.3, 3.26, 15.84], [0.0, 1.63, 15.84], [0.0, 0.0, 18.14], [2.3, 4.88, 18.14], [2.54, 3.62, 20.63], [0.05, 1.92, 20.38], [4.19, 5.95, 21.48], [-5.94, 10.71, 23.34], [-2.74, 2.56, 7.86], [-0.4, 8.23, 6.53], [0.27, 6.71, 8.76], [-2.12, 5.03, 9.04], [-2.3, 3.26, 11.24], [0.0, 8.14, 11.24], [0.0, 6.51, 13.54], [-2.3, 4.88, 13.54], [-2.3, 3.26, 15.84], [0.0, 8.14, 15.84], [0.0, 6.51, 18.14], [-2.3, 4.88, 18.14], [-2.4, 3.38, 20.56], [0.19, 7.88, 20.6], [-0.67, 6.32, 23.06], [-3.0, 5.04, 22.72], [-3.09, 9.87, 44.67], [-2.18, 11.16, 44.12], [-5.74, 6.13, 44.16], [-3.87, 8.77, 43.35], [-0.42, 8.78, 42.77], [-4.52, 5.64, 42.81], [-6.61, 7.12, 42.82], [-7.76, 5.55, 42.88], [-5.76, 8.65, 42.88], [-5.61, 4.04, 42.88], [-3.35, 6.95, 42.88], [-5.72, 6.15, 41.53], [-3.29, 4.71, 41.8], [-2.16, 6.31, 41.65], [-2.2, 11.14, 41.4], [-3.26, 9.64, 41.36], [-1.09, 7.81, 41.35], [-3.88, 3.89, 40.09], [-5.03, 7.14, 40.01], [-4.49, 10.31, 40.08], [-2.21, 8.7, 40.08], [-3.13, 7.06, 40.08], [-1.2, 10.34, 40.05], [-5.73, 8.9, 40.07], [-3.29, 11.81, 40.05], [-1.1, 7.81, 38.81], [-3.27, 9.62, 38.81], [-2.19, 11.16, 38.64], [-2.19, 6.27, 38.64], [-3.27, 4.74, 38.47], [-5.71, 6.18, 38.47], [-3.9, 8.74, 37.2], [-0.47, 8.69, 37.2], [-4.49, 5.46, 37.2], [-6.79, 7.09, 37.2], [-3.15, 11.97, 37.2], [-5.83, 8.71, 37.2], [-1.1, 10.51, 37.2], [-3.27, 6.92, 37.2], [-5.71, 6.18, 35.94], [-3.27, 4.74, 35.94], [-2.19, 6.27, 35.77], [-2.19, 11.16, 35.77], [-3.27, 9.62, 35.6], [-1.1, 7.81, 35.6], [-3.9, 3.85, 34.33], [-5.08, 7.06, 34.33], [-4.49, 10.34, 34.33], [-2.19, 8.71, 34.33], [-3.15, 7.08, 34.33], [-1.22, 10.34, 34.33], [-5.7, 8.88, 34.33], [-3.27, 11.8, 34.33], [-1.1, 7.81, 33.06], [-3.27, 9.62, 33.06], [-2.19, 11.16, 32.9], [-2.19, 6.27, 32.9], [-3.27, 4.74, 32.73], [-5.71, 6.18, 32.73], [-3.9, 8.74, 31.46], [-0.47, 8.69, 31.46], [-4.49, 5.46, 31.46], [-6.79, 7.09, 31.46], [-3.15, 11.97, 31.46], [-5.83, 8.71, 31.46], [-1.1, 10.51, 31.46], [-3.27, 6.92, 31.46], [-5.71, 6.18, 30.19], [-3.27, 4.74, 30.19], [-2.19, 6.27, 30.02], [-2.19, 11.16, 30.02], [-3.27, 9.62, 29.86], [-1.1, 7.81, 29.86], [-3.89, 3.87, 28.57], [-5.01, 7.15, 28.68], [-4.49, 10.34, 28.58], [-2.18, 8.71, 28.58], [-3.12, 7.08, 28.6], [-1.21, 10.34, 28.63], [-5.73, 8.91, 28.58], [-3.29, 11.81, 28.6], [-1.07, 7.84, 27.29], [-3.25, 9.64, 27.31], [-2.17, 11.15, 27.23], [-2.11, 6.3, 27.05], [-3.23, 4.74, 26.94], [-5.75, 6.2, 27.17], [-3.83, 8.74, 25.6], [-0.66, 8.73, 25.62], [-4.48, 5.65, 25.94], [-6.59, 7.1, 25.83], [-3.14, 11.93, 25.66], [-5.74, 8.67, 25.81], [-5.52, 4.11, 25.9], [-3.29, 6.93, 25.84], [-5.63, 6.18, 24.59], [-1.99, 11.11, 24.48], [-2.33, 9.32, 24.37], [1.52, 6.61, 44.67], [2.43, 7.91, 44.12], [-1.13, 2.88, 44.16], [0.73, 5.51, 43.35], [-5.02, 12.03, 42.77], [0.08, 2.38, 42.81], [-2.0, 3.86, 42.82], [-3.15, 2.3, 42.88], [-1.15, 5.4, 42.88], [-1.01, 0.78, 42.88], [1.25, 3.7, 42.88], [-1.12, 2.9, 41.53], [-7.89, 7.97, 41.8], [-6.76, 9.57, 41.65], [2.41, 7.89, 41.4], [1.34, 6.38, 41.36], [-5.7, 11.07, 41.35], [-8.48, 7.14, 40.09], [-0.42, 3.88, 40.01], [0.11, 7.06, 40.08], [2.39, 5.44, 40.08], [1.47, 3.81, 40.08], [3.4, 7.08, 40.05], [-1.12, 5.64, 40.07], [1.32, 8.55, 40.05], [-5.71, 11.07, 38.81], [1.33, 6.36, 38.81], [2.42, 7.9, 38.64], [-6.79, 9.53, 38.64], [-7.88, 7.99, 38.47], [-1.1, 2.92, 38.47], [0.7, 5.48, 37.2], [-5.08, 11.95, 37.2], [0.12, 2.2, 37.2], [-2.19, 3.83, 37.2], [1.45, 8.71, 37.2], [-1.22, 5.46, 37.2], [3.51, 7.26, 37.2], [1.33, 3.66, 37.2], [-1.1, 2.93, 35.94], [-7.88, 7.99, 35.94], [-6.79, 9.53, 35.77], [2.42, 7.9, 35.77], [1.33, 6.36, 35.6], [-5.71, 11.07, 35.6], [-8.51, 7.11, 34.33], [-0.47, 3.81, 34.33], [0.12, 7.09, 34.33], [2.42, 5.46, 34.33], [1.45, 3.83, 34.33], [3.38, 7.09, 34.33], [-1.1, 5.63, 34.33], [1.33, 8.55, 34.33], [-5.71, 11.07, 33.06], [1.33, 6.36, 33.06], [2.42, 7.9, 32.9], [-6.79, 9.53, 32.9], [-7.88, 7.99, 32.73], [-1.1, 2.92, 32.73], [0.7, 5.48, 31.46], [-5.08, 11.95, 31.46], [0.12, 2.2, 31.46], [-2.19, 3.83, 31.46], [1.45, 8.71, 31.46], [-1.22, 5.46, 31.46], [3.51, 7.26, 31.46], [1.33, 3.66, 31.46], [-1.1, 2.93, 30.19], [-7.88, 7.99, 30.19], [-6.79, 9.53, 30.02], [2.42, 7.9, 30.02], [1.33, 6.36, 29.86], [-5.71, 11.07, 29.86], [-8.49, 7.13, 28.56], [-0.44, 3.86, 28.63], [0.11, 7.08, 28.58], [2.41, 5.45, 28.58], [1.47, 3.81, 28.58], [3.39, 7.09, 28.6], [-1.1, 5.65, 28.59], [1.32, 8.55, 28.62], [-5.69, 11.09, 27.29], [1.33, 6.37, 27.3], [2.38, 7.89, 27.24], [-6.77, 9.57, 27.03], [-7.92, 7.91, 26.8], [-1.14, 2.88, 27.1], [0.76, 5.5, 25.54], [-5.06, 11.93, 25.68], [0.05, 2.34, 25.82], [-2.06, 3.85, 25.82], [-3.25, 2.32, 25.79], [-1.15, 5.38, 25.78], [3.49, 7.23, 25.75], [1.23, 3.66, 25.81], [-1.15, 2.84, 24.48], [2.32, 7.95, 24.56], [1.22, 6.74, 24.04]], "largest_force_eV_per_A": 0.036}, "notes_on_the_results": {"warnings": ["ZnAl₂O₄'s bare levels, and so the dipole, are those of its partly filled plane, and may be far from a real surface's. So may the line-up, where the crystals hardly bond.", "The joined cell has rearranged, moving an atom of Ag in AgI by 2.2 Å, and another search could end elsewhere.", "Alone, the slab of AgI has rearranged, moving an atom of Ag by 1.5 Å. Its bare levels are that slab's, and the work is measured against it."]}, "run_times": ["structure search with the learned potential PET-MAD and D3 (244 atoms): 935 s on 16 vCPUs (AMD EPYC).", "r²SCAN+rVV10 potentials and edges of a bulk crystal in our DFT code, 2 runs (2 to 14 atoms): 6 to 7 s each on 16 vCPUs (AMD EPYC).", "HSE06 band edges of a bulk crystal in our DFT code, 2 runs (2 to 14 atoms): 8 to 9 s each on 16 vCPUs (AMD EPYC).", "r²SCAN+rVV10 relaxation of a slab in our DFT code, 3 runs (48 to 244 atoms): 69 to 441 s each on 16 vCPUs (AMD EPYC).", "r²SCAN+rVV10 single point of a slab in our DFT code, 3 runs (48 to 244 atoms): 42 to 555 s each on 16 vCPUs (AMD EPYC, Intel Xeon)."]}